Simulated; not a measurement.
{"series": "Thermal ALD from Mo(N(CH3)2)4 and Si2H6", "what_changes": "the film or its face", "about": "These values are gathered from the members' own records, and the series may have further members that aren't given here. A pair of members is compared in the methods that have both. The methods disagree on it if two put it in opposite orders, each by more than any stated margin, and it's otherwise too close to tell if one is within that margin. Signs are counted likewise. A percentage is null where the mean size is within the margin. Agreement between methods doesn't show that they're right.", "quantities": [{"quantity": "the lowest temperature at which the film grows, limited or not, in K", "methods_and_checks": ["Our own mean-field simulations of thermal ALD on one face of the film, every 25 °C from 50 to 650 °C, with rate constants from plane-wave DFT: rev-vdW-DF2's structures and vibrations, and each functional's single points. Doses are 10 Pa of the precursor for 2 s and 100 Pa of each co-reactant for 10 s. optB88-vdW is close kin to rev-vdW-DF2, and RPBE has no dispersion, which can give a molecule a false barrier to landing. The model has only the film's own surface and buries free carbon only where a quantity says so, so it can miss the decomposition that ends a real window. It assumes that by-products never return, so that an uphill cycle can run, that a dose of Si or B limits itself, and that just one layer of a compound film can react in a cycle, and mixes freely. It also assumes that H and a co-reactant's own species don't crowd the precursor's, though in DFT's layers they do. Many windows rest on that, so a note gives rev-vdW-DF2's value with shared crowding where it differs. Each cycle has its own list of steps, whose choice can change a carbon-bearing precursor's growth hundreds of times, and decide whether there is any. A full layer can jam, since a step's products need their whole size in it, which can give a false lack of growth. Growth can be very sensitive to those sizes: making one residue 7% smaller cut one cycle's a hundredfold, and giving fragments that differ only in H their own sizes, in place of one, moved some onsets by over 200 K, in several functionals alike. Growth counts as the film's where it's near its composition, the precursor doesn't go on depositing with its residues, and no one foreign solid stays favoured, with over one atom a nm² of its foreign elements on the face, through all the doses (in unlimited growth, the precursor's) of the last cycle, or of most of the last ones where they swing. One usually is after some dose, so a real film may be impure. Growth doesn't count as self-limited where a longer dose of the precursor, or of a co-reactant with Al or Zn, was found to raise the deposit steeply, to several layers. All four functionals put every checked deposition from a halide, a carbonyl or RuO4 too far uphill, by about half of its enthalpy's mean size, so a lack of growth, or etching, may be false even where they agree. This model missed our pass mark against published processes (70% of each outcome right, and temperatures within 50 K, better than guessing their median and 75% in order). So did an earlier version, whose cases guided its changes. It ran at its own doses, on flat faces, and is fitted to no case, but wasn't built blind to any. Growth counted, self-limited or not, at any temperature that the paper tried, unless one foreign solid stayed favoured. The figures are rev-vdW-DF2's. Its new cases are too few for a pass. Of 6 processes that grew the metal, it grew it in 3, but all of those are just old cases with one more dose. In 6 that grew an oxide or a nitride, it grew no metal, but nothing else either. For 7 precursors, its temperatures of decomposition were a mean 219 K from the published ones (42% of the absolute temperature; +162 K with its sign), or 120 K (23%; +40 K) if their carbon can become graphite, against 85 K for guessing their median. Many of the published ones are only upper bounds, and one is disputed. On the old cases, which are no test of the changes, it grew the metal in 19 of the 24 that did (RPBE in 4, and rev-vdW-DF2 in 2 if every adsorbate crowds every other), and wrongly in 3 of the 11 that didn't. It was off by 78 K (16%; +58 K) in 18 lowest reported temperatures of growth, against 47 K for guessing, and by 267 K (50%; +255 K) in 8 of decomposition, or 126 K (24%; +37 K) with graphite, against 86 K. Temperatures outside 50 to 650 °C count as those ends, and without graphite 9 of the 15 precursors didn't decompose below 650 °C. Most of the processes that grew the metal burn the ligands of Ru, Rh or Ir, and none confirms the model's growth from a chloride, or of a silicide or an aluminide. The model also missed our pass mark on published processes for Co, Cu, Ni, Pt, W and four nitrides, with no silicide or aluminide among them. They were listed beforehand, but the model was then changed after runs on closely related cycles, and a few weren't calculated. In rev-vdW-DF2 it grew the metal in 13 of 15 that did (7 if every adsorbate crowds every other, and 4 in RPBE), though two of those were only a Cu precursor's own decomposition. The count stayed at 13 until more of nitrogen's steps were added, which made it 14, but that came after these results had been seen, so the gain is no test. It grew the metal in just 2 of 12 more that had been set aside as poorer tests. It grew a conducting nitride in 2 of 10 that did, and only from 450 °C. Of 28 that gave an oxide, another nitride or nothing, it wrongly grew the conductor in 11 (4 with that crowding), and nothing in 14. With O₂ or O₃ as the only co-reactant, all 12 processes of Co, Cu, Ni and W really gave oxides, but it gave the metal in 7. It was off by a mean 122 K (23% of the absolute temperature; +89 K with its sign) in 11 lowest reported temperatures of growth, most of all on the nitrides, against 79 K for guessing their median. In 11 temperatures of decomposition, many only bounds and none on Cu or Ni, it was off by 264 K (51%; +264 K), or 135 K (26%; +84 K) with graphite, against 66 K. Those figures count as 650 °C the 2 that didn't grow below that, and the 7 that didn't decompose (1 with graphite)."], "members": [{"member": "Mo(110)", "note": "None up to 923 K in rev-vdW-DF2, r²SCAN+rVV10, optB88-vdW and RPBE. The precursor's carbon has no sink in the model's main runs, so any that stays shuts the face, and limits the growth by assumption. A lack of deposition by the precursor alone, or a window's upper end, is therefore no sign that it's stable. In the other limit, if its carbon can also become graphite with no barrier, which may be too easy, the precursor alone first goes on depositing at 525 °C in rev-vdW-DF2. Only bare C atoms and chains become graphite, so any other fragments can jam the face, and delay that by over 100 K."}, {"member": "Mo(111)", "note": "None up to 923 K in rev-vdW-DF2, r²SCAN+rVV10, optB88-vdW and RPBE. The precursor's carbon has no sink in the model's main runs, so any that stays shuts the face, and limits the growth by assumption. A lack of deposition by the precursor alone, or a window's upper end, is therefore no sign that it's stable. In the other limit, if its carbon can also become graphite with no barrier, which may be too easy, the precursor alone first goes on depositing at 225 °C in rev-vdW-DF2. Only bare C atoms and chains become graphite, so any other fragments can jam the face, and delay that by over 100 K."}, {"member": "Mo(321)", "note": "None up to 923 K in rev-vdW-DF2, r²SCAN+rVV10, optB88-vdW and RPBE. In the model all sites are alike, and each fragment and top has the best place that was found, so on this face every site can act as the step's edge, and the terraces have no paths of their own. The precursor's carbon has no sink in the model's main runs, so any that stays shuts the face, and limits the growth by assumption. A lack of deposition by the precursor alone, or a window's upper end, is therefore no sign that it's stable. In the other limit, if its carbon can also become graphite with no barrier, which may be too easy, the precursor alone first goes on depositing at 300 °C in rev-vdW-DF2. Only bare C atoms and chains become graphite, so any other fragments can jam the face, and delay that by over 100 K. Near or below the simulated amounts of C*, DFT's layers rebuild the face or react, so their saturation is unsure, and a real face may go on reacting."}, {"member": "Mo₃Si(110)", "note": "None up to 923 K in rev-vdW-DF2, r²SCAN+rVV10, optB88-vdW and RPBE. Any metal from the precursor by itself grows at this compound face's rates, though it would soon cover the face, so such growth may be false. The precursor's carbon has no sink in the model's main runs, so any that stays shuts the face, and limits the growth by assumption. A lack of deposition by the precursor alone, or a window's upper end, is therefore no sign that it's stable. In the other limit, if its carbon can also become graphite with no barrier, which may be too easy, the precursor alone first goes on depositing at 100 °C in rev-vdW-DF2. Only bare C atoms and chains become graphite, so any other fragments can jam the face, and delay that by over 100 K."}, {"member": "Mo₅Si₃(110)", "note": "None up to 923 K in rev-vdW-DF2, r²SCAN+rVV10, optB88-vdW and RPBE. Any metal from the precursor by itself grows at this compound face's rates, though it would soon cover the face, so such growth may be false. The precursor's carbon has no sink in the model's main runs, so any that stays shuts the face, and limits the growth by assumption. A lack of deposition by the precursor alone, or a window's upper end, is therefore no sign that it's stable. In the other limit, if its carbon can also become graphite with no barrier, which may be too easy, the precursor alone first goes on depositing at 200 °C in rev-vdW-DF2. Only bare C atoms and chains become graphite, so any other fragments can jam the face, and delay that by over 100 K."}, {"member": "hexagonal MoSi₂(10-11)", "note": "None up to 923 K in r²SCAN+rVV10, optB88-vdW and RPBE. With shared crowding, none. How much of it would form wasn't calculated. Any metal from the precursor by itself grows at this compound face's rates, though it would soon cover the face, so such growth may be false. The precursor's carbon has no sink in the model's main runs, so any that stays shuts the face, and limits the growth by assumption. A lack of deposition by the precursor alone, or a window's upper end, is therefore no sign that it's stable. In the other limit, if its carbon can also become graphite with no barrier, which may be too easy, the precursor alone first goes on depositing at 50 °C in rev-vdW-DF2. Only bare C atoms and chains become graphite, so any other fragments can jam the face, and delay that by over 100 K. Near or below the simulated amounts of N*, DFT's layers rebuild the face or react, so their saturation is unsure, and a real face may go on reacting."}, {"member": "tetragonal MoSi₂(110)", "note": "None up to 923 K in rev-vdW-DF2, r²SCAN+rVV10, optB88-vdW and RPBE. The cycles already deposit from 498 K in rev-vdW-DF2 (solid C), 523 K in r²SCAN+rVV10 (solid C) and 473 K in optB88-vdW (solid C), and only the favouring of that solid keeps this from counting. How much of it would form wasn't calculated. Any metal from the precursor by itself grows at this compound face's rates, though it would soon cover the face, so such growth may be false. The precursor's carbon has no sink in the model's main runs, so any that stays shuts the face, and limits the growth by assumption. A lack of deposition by the precursor alone, or a window's upper end, is therefore no sign that it's stable. In the other limit, if its carbon can also become graphite with no barrier, which may be too easy, the precursor alone first goes on depositing at 225 °C in rev-vdW-DF2. Only bare C atoms and chains become graphite, so any other fragments can jam the face, and delay that by over 100 K. Growth counts as self-limited at 375 °C in r²SCAN+rVV10, though it's unlimited at a lower temperature. Only thresholds tell the two apart, so it may still rise in step with the dose."}, {"member": "tetragonal MoSi₂(112)", "note": "None up to 923 K in RPBE. With shared crowding, none. Any metal from the precursor by itself grows at this compound face's rates, though it would soon cover the face, so such growth may be false. The precursor's carbon has no sink in the model's main runs, so any that stays shuts the face, and limits the growth by assumption. A lack of deposition by the precursor alone, or a window's upper end, is therefore no sign that it's stable. In the other limit, if its carbon can also become graphite with no barrier, which may be too easy, the precursor alone first goes on depositing at 175 °C in rev-vdW-DF2. Only bare C atoms and chains become graphite, so any other fragments can jam the face, and delay that by over 100 K. Near or below the simulated amounts of Si*, DFT's layers rebuild the face or react, so their saturation is unsure, and a real face may go on reacting.", "rev-vdW-DF2": 423.0, "r²SCAN+rVV10": 473.0, "optB88-vdW": 448.0}]}, {"quantity": "the lowest temperature at which the precursor by itself goes on depositing its metal, or a carbide, nitride, oxide or phosphide of it, in K", "methods_and_checks": ["Our own mean-field simulations of thermal ALD on one face of the film, every 25 °C from 50 to 650 °C, with rate constants from plane-wave DFT: rev-vdW-DF2's structures and vibrations, and each functional's single points. Doses are 10 Pa of the precursor for 2 s and 100 Pa of each co-reactant for 10 s. optB88-vdW is close kin to rev-vdW-DF2, and RPBE has no dispersion, which can give a molecule a false barrier to landing. The model has only the film's own surface and buries free carbon only where a quantity says so, so it can miss the decomposition that ends a real window. It assumes that by-products never return, so that an uphill cycle can run, that a dose of Si or B limits itself, and that just one layer of a compound film can react in a cycle, and mixes freely. It also assumes that H and a co-reactant's own species don't crowd the precursor's, though in DFT's layers they do. Many windows rest on that, so a note gives rev-vdW-DF2's value with shared crowding where it differs. Each cycle has its own list of steps, whose choice can change a carbon-bearing precursor's growth hundreds of times, and decide whether there is any. A full layer can jam, since a step's products need their whole size in it, which can give a false lack of growth. Growth can be very sensitive to those sizes: making one residue 7% smaller cut one cycle's a hundredfold, and giving fragments that differ only in H their own sizes, in place of one, moved some onsets by over 200 K, in several functionals alike. Growth counts as the film's where it's near its composition, the precursor doesn't go on depositing with its residues, and no one foreign solid stays favoured, with over one atom a nm² of its foreign elements on the face, through all the doses (in unlimited growth, the precursor's) of the last cycle, or of most of the last ones where they swing. One usually is after some dose, so a real film may be impure. Growth doesn't count as self-limited where a longer dose of the precursor, or of a co-reactant with Al or Zn, was found to raise the deposit steeply, to several layers. All four functionals put every checked deposition from a halide, a carbonyl or RuO4 too far uphill, by about half of its enthalpy's mean size, so a lack of growth, or etching, may be false even where they agree. This model missed our pass mark against published processes (70% of each outcome right, and temperatures within 50 K, better than guessing their median and 75% in order). So did an earlier version, whose cases guided its changes. It ran at its own doses, on flat faces, and is fitted to no case, but wasn't built blind to any. Growth counted, self-limited or not, at any temperature that the paper tried, unless one foreign solid stayed favoured. The figures are rev-vdW-DF2's. Its new cases are too few for a pass. Of 6 processes that grew the metal, it grew it in 3, but all of those are just old cases with one more dose. In 6 that grew an oxide or a nitride, it grew no metal, but nothing else either. For 7 precursors, its temperatures of decomposition were a mean 219 K from the published ones (42% of the absolute temperature; +162 K with its sign), or 120 K (23%; +40 K) if their carbon can become graphite, against 85 K for guessing their median. Many of the published ones are only upper bounds, and one is disputed. On the old cases, which are no test of the changes, it grew the metal in 19 of the 24 that did (RPBE in 4, and rev-vdW-DF2 in 2 if every adsorbate crowds every other), and wrongly in 3 of the 11 that didn't. It was off by 78 K (16%; +58 K) in 18 lowest reported temperatures of growth, against 47 K for guessing, and by 267 K (50%; +255 K) in 8 of decomposition, or 126 K (24%; +37 K) with graphite, against 86 K. Temperatures outside 50 to 650 °C count as those ends, and without graphite 9 of the 15 precursors didn't decompose below 650 °C. Most of the processes that grew the metal burn the ligands of Ru, Rh or Ir, and none confirms the model's growth from a chloride, or of a silicide or an aluminide. The model also missed our pass mark on published processes for Co, Cu, Ni, Pt, W and four nitrides, with no silicide or aluminide among them. They were listed beforehand, but the model was then changed after runs on closely related cycles, and a few weren't calculated. In rev-vdW-DF2 it grew the metal in 13 of 15 that did (7 if every adsorbate crowds every other, and 4 in RPBE), though two of those were only a Cu precursor's own decomposition. The count stayed at 13 until more of nitrogen's steps were added, which made it 14, but that came after these results had been seen, so the gain is no test. It grew the metal in just 2 of 12 more that had been set aside as poorer tests. It grew a conducting nitride in 2 of 10 that did, and only from 450 °C. Of 28 that gave an oxide, another nitride or nothing, it wrongly grew the conductor in 11 (4 with that crowding), and nothing in 14. With O₂ or O₃ as the only co-reactant, all 12 processes of Co, Cu, Ni and W really gave oxides, but it gave the metal in 7. It was off by a mean 122 K (23% of the absolute temperature; +89 K with its sign) in 11 lowest reported temperatures of growth, most of all on the nitrides, against 79 K for guessing their median. In 11 temperatures of decomposition, many only bounds and none on Cu or Ni, it was off by 264 K (51%; +264 K), or 135 K (26%; +84 K) with graphite, against 66 K. Those figures count as 650 °C the 2 that didn't grow below that, and the 7 that didn't decompose (1 with graphite)."], "members": [{"member": "Mo(110)", "note": "No temperature can be given in rev-vdW-DF2, r²SCAN+rVV10, optB88-vdW and RPBE. The precursor's carbon has no sink in the model's main runs, so any that stays shuts the face, and limits the growth by assumption. A lack of deposition by the precursor alone, or a window's upper end, is therefore no sign that it's stable. In the other limit, if its carbon can also become graphite with no barrier, which may be too easy, the precursor alone first goes on depositing at 525 °C in rev-vdW-DF2. Only bare C atoms and chains become graphite, so any other fragments can jam the face, and delay that by over 100 K."}, {"member": "Mo(111)", "note": "No temperature can be given in rev-vdW-DF2, r²SCAN+rVV10, optB88-vdW and RPBE. With shared crowding, 448 K. The precursor's carbon has no sink in the model's main runs, so any that stays shuts the face, and limits the growth by assumption. A lack of deposition by the precursor alone, or a window's upper end, is therefore no sign that it's stable. In the other limit, if its carbon can also become graphite with no barrier, which may be too easy, the precursor alone first goes on depositing at 225 °C in rev-vdW-DF2. Only bare C atoms and chains become graphite, so any other fragments can jam the face, and delay that by over 100 K."}, {"member": "Mo(321)", "note": "No temperature can be given in rev-vdW-DF2, r²SCAN+rVV10, optB88-vdW and RPBE. With shared crowding, 323 K. In the model all sites are alike, and each fragment and top has the best place that was found, so on this face every site can act as the step's edge, and the terraces have no paths of their own. The precursor's carbon has no sink in the model's main runs, so any that stays shuts the face, and limits the growth by assumption. A lack of deposition by the precursor alone, or a window's upper end, is therefore no sign that it's stable. In the other limit, if its carbon can also become graphite with no barrier, which may be too easy, the precursor alone first goes on depositing at 300 °C in rev-vdW-DF2. Only bare C atoms and chains become graphite, so any other fragments can jam the face, and delay that by over 100 K. Near or below the simulated amounts of C*, DFT's layers rebuild the face or react, so their saturation is unsure, and a real face may go on reacting."}, {"member": "Mo₃Si(110)", "note": "No temperature can be given in RPBE. Any metal from the precursor by itself grows at this compound face's rates, though it would soon cover the face, so such growth may be false. The precursor's carbon has no sink in the model's main runs, so any that stays shuts the face, and limits the growth by assumption. A lack of deposition by the precursor alone, or a window's upper end, is therefore no sign that it's stable. In the other limit, if its carbon can also become graphite with no barrier, which may be too easy, the precursor alone first goes on depositing at 100 °C in rev-vdW-DF2. Only bare C atoms and chains become graphite, so any other fragments can jam the face, and delay that by over 100 K.", "rev-vdW-DF2": 398.0, "r²SCAN+rVV10": 473.0, "optB88-vdW": 448.0}, {"member": "Mo₅Si₃(110)", "note": "No temperature can be given in RPBE. Any metal from the precursor by itself grows at this compound face's rates, though it would soon cover the face, so such growth may be false. The precursor's carbon has no sink in the model's main runs, so any that stays shuts the face, and limits the growth by assumption. A lack of deposition by the precursor alone, or a window's upper end, is therefore no sign that it's stable. In the other limit, if its carbon can also become graphite with no barrier, which may be too easy, the precursor alone first goes on depositing at 200 °C in rev-vdW-DF2. Only bare C atoms and chains become graphite, so any other fragments can jam the face, and delay that by over 100 K.", "rev-vdW-DF2": 473.0, "r²SCAN+rVV10": 498.0, "optB88-vdW": 473.0}, {"member": "hexagonal MoSi₂(10-11)", "note": "No temperature can be given in RPBE. Perhaps lower in rev-vdW-DF2 and optB88-vdW. Any metal from the precursor by itself grows at this compound face's rates, though it would soon cover the face, so such growth may be false. The precursor's carbon has no sink in the model's main runs, so any that stays shuts the face, and limits the growth by assumption. A lack of deposition by the precursor alone, or a window's upper end, is therefore no sign that it's stable. In the other limit, if its carbon can also become graphite with no barrier, which may be too easy, the precursor alone first goes on depositing at 50 °C in rev-vdW-DF2. Only bare C atoms and chains become graphite, so any other fragments can jam the face, and delay that by over 100 K. Near or below the simulated amounts of N*, DFT's layers rebuild the face or react, so their saturation is unsure, and a real face may go on reacting.", "rev-vdW-DF2": 323.0, "optB88-vdW": 323.0}, {"member": "tetragonal MoSi₂(110)", "note": "No temperature can be given in RPBE. Any metal from the precursor by itself grows at this compound face's rates, though it would soon cover the face, so such growth may be false. The precursor's carbon has no sink in the model's main runs, so any that stays shuts the face, and limits the growth by assumption. A lack of deposition by the precursor alone, or a window's upper end, is therefore no sign that it's stable. In the other limit, if its carbon can also become graphite with no barrier, which may be too easy, the precursor alone first goes on depositing at 225 °C in rev-vdW-DF2. Only bare C atoms and chains become graphite, so any other fragments can jam the face, and delay that by over 100 K.", "rev-vdW-DF2": 498.0, "r²SCAN+rVV10": 523.0, "optB88-vdW": 473.0}, {"member": "tetragonal MoSi₂(112)", "note": "No temperature can be given in RPBE. Any metal from the precursor by itself grows at this compound face's rates, though it would soon cover the face, so such growth may be false. The precursor's carbon has no sink in the model's main runs, so any that stays shuts the face, and limits the growth by assumption. A lack of deposition by the precursor alone, or a window's upper end, is therefore no sign that it's stable. In the other limit, if its carbon can also become graphite with no barrier, which may be too easy, the precursor alone first goes on depositing at 175 °C in rev-vdW-DF2. Only bare C atoms and chains become graphite, so any other fragments can jam the face, and delay that by over 100 K.", "rev-vdW-DF2": 448.0, "r²SCAN+rVV10": 498.0, "optB88-vdW": 448.0}]}, {"quantity": "the lowest temperature at which one dose of the precursor by itself leaves a C atom a nm² in broken ligands, in K", "methods_and_checks": ["Our own mean-field simulations of thermal ALD on one face of the film, every 25 °C from 50 to 650 °C, with rate constants from plane-wave DFT: rev-vdW-DF2's structures and vibrations, and each functional's single points. Doses are 10 Pa of the precursor for 2 s and 100 Pa of each co-reactant for 10 s. optB88-vdW is close kin to rev-vdW-DF2, and RPBE has no dispersion, which can give a molecule a false barrier to landing. The model has only the film's own surface and buries free carbon only where a quantity says so, so it can miss the decomposition that ends a real window. It assumes that by-products never return, so that an uphill cycle can run, that a dose of Si or B limits itself, and that just one layer of a compound film can react in a cycle, and mixes freely. It also assumes that H and a co-reactant's own species don't crowd the precursor's, though in DFT's layers they do. Many windows rest on that, so a note gives rev-vdW-DF2's value with shared crowding where it differs. Each cycle has its own list of steps, whose choice can change a carbon-bearing precursor's growth hundreds of times, and decide whether there is any. A full layer can jam, since a step's products need their whole size in it, which can give a false lack of growth. Growth can be very sensitive to those sizes: making one residue 7% smaller cut one cycle's a hundredfold, and giving fragments that differ only in H their own sizes, in place of one, moved some onsets by over 200 K, in several functionals alike. Growth counts as the film's where it's near its composition, the precursor doesn't go on depositing with its residues, and no one foreign solid stays favoured, with over one atom a nm² of its foreign elements on the face, through all the doses (in unlimited growth, the precursor's) of the last cycle, or of most of the last ones where they swing. One usually is after some dose, so a real film may be impure. Growth doesn't count as self-limited where a longer dose of the precursor, or of a co-reactant with Al or Zn, was found to raise the deposit steeply, to several layers. All four functionals put every checked deposition from a halide, a carbonyl or RuO4 too far uphill, by about half of its enthalpy's mean size, so a lack of growth, or etching, may be false even where they agree. This model missed our pass mark against published processes (70% of each outcome right, and temperatures within 50 K, better than guessing their median and 75% in order). So did an earlier version, whose cases guided its changes. It ran at its own doses, on flat faces, and is fitted to no case, but wasn't built blind to any. Growth counted, self-limited or not, at any temperature that the paper tried, unless one foreign solid stayed favoured. The figures are rev-vdW-DF2's. Its new cases are too few for a pass. Of 6 processes that grew the metal, it grew it in 3, but all of those are just old cases with one more dose. In 6 that grew an oxide or a nitride, it grew no metal, but nothing else either. For 7 precursors, its temperatures of decomposition were a mean 219 K from the published ones (42% of the absolute temperature; +162 K with its sign), or 120 K (23%; +40 K) if their carbon can become graphite, against 85 K for guessing their median. Many of the published ones are only upper bounds, and one is disputed. On the old cases, which are no test of the changes, it grew the metal in 19 of the 24 that did (RPBE in 4, and rev-vdW-DF2 in 2 if every adsorbate crowds every other), and wrongly in 3 of the 11 that didn't. It was off by 78 K (16%; +58 K) in 18 lowest reported temperatures of growth, against 47 K for guessing, and by 267 K (50%; +255 K) in 8 of decomposition, or 126 K (24%; +37 K) with graphite, against 86 K. Temperatures outside 50 to 650 °C count as those ends, and without graphite 9 of the 15 precursors didn't decompose below 650 °C. Most of the processes that grew the metal burn the ligands of Ru, Rh or Ir, and none confirms the model's growth from a chloride, or of a silicide or an aluminide. The model also missed our pass mark on published processes for Co, Cu, Ni, Pt, W and four nitrides, with no silicide or aluminide among them. They were listed beforehand, but the model was then changed after runs on closely related cycles, and a few weren't calculated. In rev-vdW-DF2 it grew the metal in 13 of 15 that did (7 if every adsorbate crowds every other, and 4 in RPBE), though two of those were only a Cu precursor's own decomposition. The count stayed at 13 until more of nitrogen's steps were added, which made it 14, but that came after these results had been seen, so the gain is no test. It grew the metal in just 2 of 12 more that had been set aside as poorer tests. It grew a conducting nitride in 2 of 10 that did, and only from 450 °C. Of 28 that gave an oxide, another nitride or nothing, it wrongly grew the conductor in 11 (4 with that crowding), and nothing in 14. With O₂ or O₃ as the only co-reactant, all 12 processes of Co, Cu, Ni and W really gave oxides, but it gave the metal in 7. It was off by a mean 122 K (23% of the absolute temperature; +89 K with its sign) in 11 lowest reported temperatures of growth, most of all on the nitrides, against 79 K for guessing their median. In 11 temperatures of decomposition, many only bounds and none on Cu or Ni, it was off by 264 K (51%; +264 K), or 135 K (26%; +84 K) with graphite, against 66 K. Those figures count as 650 °C the 2 that didn't grow below that, and the 7 that didn't decompose (1 with graphite)."], "members": [{"member": "Mo(110)", "note": "Perhaps lower in rev-vdW-DF2, r²SCAN+rVV10, optB88-vdW and RPBE. The precursor's carbon has no sink in the model's main runs, so any that stays shuts the face, and limits the growth by assumption. A lack of deposition by the precursor alone, or a window's upper end, is therefore no sign that it's stable. In the other limit, if its carbon can also become graphite with no barrier, which may be too easy, the precursor alone first goes on depositing at 525 °C in rev-vdW-DF2. Only bare C atoms and chains become graphite, so any other fragments can jam the face, and delay that by over 100 K.", "rev-vdW-DF2": 323.0, "r²SCAN+rVV10": 323.0, "optB88-vdW": 323.0, "RPBE": 323.0}, {"member": "Mo(111)", "note": "Perhaps lower in rev-vdW-DF2, r²SCAN+rVV10, optB88-vdW and RPBE. The precursor's carbon has no sink in the model's main runs, so any that stays shuts the face, and limits the growth by assumption. A lack of deposition by the precursor alone, or a window's upper end, is therefore no sign that it's stable. In the other limit, if its carbon can also become graphite with no barrier, which may be too easy, the precursor alone first goes on depositing at 225 °C in rev-vdW-DF2. Only bare C atoms and chains become graphite, so any other fragments can jam the face, and delay that by over 100 K.", "rev-vdW-DF2": 323.0, "r²SCAN+rVV10": 323.0, "optB88-vdW": 323.0, "RPBE": 323.0}, {"member": "Mo(321)", "note": "Perhaps lower in rev-vdW-DF2, r²SCAN+rVV10, optB88-vdW and RPBE. In the model all sites are alike, and each fragment and top has the best place that was found, so on this face every site can act as the step's edge, and the terraces have no paths of their own. The precursor's carbon has no sink in the model's main runs, so any that stays shuts the face, and limits the growth by assumption. A lack of deposition by the precursor alone, or a window's upper end, is therefore no sign that it's stable. In the other limit, if its carbon can also become graphite with no barrier, which may be too easy, the precursor alone first goes on depositing at 300 °C in rev-vdW-DF2. Only bare C atoms and chains become graphite, so any other fragments can jam the face, and delay that by over 100 K. Near or below the simulated amounts of C*, DFT's layers rebuild the face or react, so their saturation is unsure, and a real face may go on reacting.", "rev-vdW-DF2": 323.0, "r²SCAN+rVV10": 323.0, "optB88-vdW": 323.0, "RPBE": 323.0}, {"member": "Mo₃Si(110)", "note": "None up to 923 K in RPBE. Perhaps lower in rev-vdW-DF2, r²SCAN+rVV10 and optB88-vdW. Any metal from the precursor by itself grows at this compound face's rates, though it would soon cover the face, so such growth may be false. The precursor's carbon has no sink in the model's main runs, so any that stays shuts the face, and limits the growth by assumption. A lack of deposition by the precursor alone, or a window's upper end, is therefore no sign that it's stable. In the other limit, if its carbon can also become graphite with no barrier, which may be too easy, the precursor alone first goes on depositing at 100 °C in rev-vdW-DF2. Only bare C atoms and chains become graphite, so any other fragments can jam the face, and delay that by over 100 K.", "rev-vdW-DF2": 323.0, "r²SCAN+rVV10": 323.0, "optB88-vdW": 323.0}, {"member": "Mo₅Si₃(110)", "note": "None up to 923 K in RPBE. Perhaps lower in rev-vdW-DF2, r²SCAN+rVV10 and optB88-vdW. Any metal from the precursor by itself grows at this compound face's rates, though it would soon cover the face, so such growth may be false. The precursor's carbon has no sink in the model's main runs, so any that stays shuts the face, and limits the growth by assumption. A lack of deposition by the precursor alone, or a window's upper end, is therefore no sign that it's stable. In the other limit, if its carbon can also become graphite with no barrier, which may be too easy, the precursor alone first goes on depositing at 200 °C in rev-vdW-DF2. Only bare C atoms and chains become graphite, so any other fragments can jam the face, and delay that by over 100 K.", "rev-vdW-DF2": 323.0, "r²SCAN+rVV10": 323.0, "optB88-vdW": 323.0}, {"member": "hexagonal MoSi₂(10-11)", "note": "None up to 923 K in RPBE. Perhaps lower in rev-vdW-DF2, r²SCAN+rVV10 and optB88-vdW. With shared crowding, none. Any metal from the precursor by itself grows at this compound face's rates, though it would soon cover the face, so such growth may be false. The precursor's carbon has no sink in the model's main runs, so any that stays shuts the face, and limits the growth by assumption. A lack of deposition by the precursor alone, or a window's upper end, is therefore no sign that it's stable. In the other limit, if its carbon can also become graphite with no barrier, which may be too easy, the precursor alone first goes on depositing at 50 °C in rev-vdW-DF2. Only bare C atoms and chains become graphite, so any other fragments can jam the face, and delay that by over 100 K. Near or below the simulated amounts of N*, DFT's layers rebuild the face or react, so their saturation is unsure, and a real face may go on reacting.", "rev-vdW-DF2": 323.0, "r²SCAN+rVV10": 323.0, "optB88-vdW": 323.0}, {"member": "tetragonal MoSi₂(110)", "note": "None up to 923 K in RPBE. Perhaps lower in rev-vdW-DF2, r²SCAN+rVV10 and optB88-vdW. Any metal from the precursor by itself grows at this compound face's rates, though it would soon cover the face, so such growth may be false. The precursor's carbon has no sink in the model's main runs, so any that stays shuts the face, and limits the growth by assumption. A lack of deposition by the precursor alone, or a window's upper end, is therefore no sign that it's stable. In the other limit, if its carbon can also become graphite with no barrier, which may be too easy, the precursor alone first goes on depositing at 225 °C in rev-vdW-DF2. Only bare C atoms and chains become graphite, so any other fragments can jam the face, and delay that by over 100 K.", "rev-vdW-DF2": 323.0, "r²SCAN+rVV10": 323.0, "optB88-vdW": 323.0}, {"member": "tetragonal MoSi₂(112)", "note": "None up to 923 K in RPBE. Perhaps lower in rev-vdW-DF2, r²SCAN+rVV10 and optB88-vdW. With shared crowding, none. Any metal from the precursor by itself grows at this compound face's rates, though it would soon cover the face, so such growth may be false. The precursor's carbon has no sink in the model's main runs, so any that stays shuts the face, and limits the growth by assumption. A lack of deposition by the precursor alone, or a window's upper end, is therefore no sign that it's stable. In the other limit, if its carbon can also become graphite with no barrier, which may be too easy, the precursor alone first goes on depositing at 175 °C in rev-vdW-DF2. Only bare C atoms and chains become graphite, so any other fragments can jam the face, and delay that by over 100 K.", "rev-vdW-DF2": 323.0, "r²SCAN+rVV10": 323.0, "optB88-vdW": 323.0}], "agreement": {"margin": 25.0, "all methods but RPBE": {"on_each_member's_sign": {"agree": 8, "disagree": 0}, "on_each_pair's_order": {"agree": 0, "disagree": 0, "too_close_to_tell": 28}}, "all methods": {"on_each_member's_sign": {"agree": 8, "disagree": 0}, "on_each_pair's_order": {"agree": 0, "disagree": 0, "too_close_to_tell": 28}}, "r²SCAN+rVV10 against rev-vdW-DF2": {"on_each_member's_sign": {"agree": 8, "disagree": 0}, "on_each_pair's_order": {"agree": 0, "disagree": 0, "too_close_to_tell": 28}, "mean_difference": 0.0, "mean_absolute_difference_as_percent_of_the_mean_size": 0.0, "mean_absolute_difference_in_changes_between_members_as_percent_of_their_mean_size": null}, "optB88-vdW against rev-vdW-DF2": {"on_each_member's_sign": {"agree": 8, "disagree": 0}, "on_each_pair's_order": {"agree": 0, "disagree": 0, "too_close_to_tell": 28}, "mean_difference": 0.0, "mean_absolute_difference_as_percent_of_the_mean_size": 0.0, "mean_absolute_difference_in_changes_between_members_as_percent_of_their_mean_size": null}, "RPBE against rev-vdW-DF2": {"on_each_member's_sign": {"agree": 3, "disagree": 0}, "on_each_pair's_order": {"agree": 0, "disagree": 0, "too_close_to_tell": 3}, "mean_difference": 0.0, "mean_absolute_difference_as_percent_of_the_mean_size": 0.0, "mean_absolute_difference_in_changes_between_members_as_percent_of_their_mean_size": null}}}, {"quantity": "the lowest temperature at which the precursor by itself goes on depositing if its carbon can also become graphite with no barrier, in K", "methods_and_checks": ["Our own mean-field simulations of thermal ALD on one face of the film, every 25 °C from 50 to 650 °C, with rate constants from plane-wave DFT: rev-vdW-DF2's structures and vibrations, and each functional's single points. Doses are 10 Pa of the precursor for 2 s and 100 Pa of each co-reactant for 10 s. optB88-vdW is close kin to rev-vdW-DF2, and RPBE has no dispersion, which can give a molecule a false barrier to landing. The model has only the film's own surface and buries free carbon only where a quantity says so, so it can miss the decomposition that ends a real window. It assumes that by-products never return, so that an uphill cycle can run, that a dose of Si or B limits itself, and that just one layer of a compound film can react in a cycle, and mixes freely. It also assumes that H and a co-reactant's own species don't crowd the precursor's, though in DFT's layers they do. Many windows rest on that, so a note gives rev-vdW-DF2's value with shared crowding where it differs. Each cycle has its own list of steps, whose choice can change a carbon-bearing precursor's growth hundreds of times, and decide whether there is any. A full layer can jam, since a step's products need their whole size in it, which can give a false lack of growth. Growth can be very sensitive to those sizes: making one residue 7% smaller cut one cycle's a hundredfold, and giving fragments that differ only in H their own sizes, in place of one, moved some onsets by over 200 K, in several functionals alike. Growth counts as the film's where it's near its composition, the precursor doesn't go on depositing with its residues, and no one foreign solid stays favoured, with over one atom a nm² of its foreign elements on the face, through all the doses (in unlimited growth, the precursor's) of the last cycle, or of most of the last ones where they swing. One usually is after some dose, so a real film may be impure. Growth doesn't count as self-limited where a longer dose of the precursor, or of a co-reactant with Al or Zn, was found to raise the deposit steeply, to several layers. All four functionals put every checked deposition from a halide, a carbonyl or RuO4 too far uphill, by about half of its enthalpy's mean size, so a lack of growth, or etching, may be false even where they agree. This model missed our pass mark against published processes (70% of each outcome right, and temperatures within 50 K, better than guessing their median and 75% in order). So did an earlier version, whose cases guided its changes. It ran at its own doses, on flat faces, and is fitted to no case, but wasn't built blind to any. Growth counted, self-limited or not, at any temperature that the paper tried, unless one foreign solid stayed favoured. The figures are rev-vdW-DF2's. Its new cases are too few for a pass. Of 6 processes that grew the metal, it grew it in 3, but all of those are just old cases with one more dose. In 6 that grew an oxide or a nitride, it grew no metal, but nothing else either. For 7 precursors, its temperatures of decomposition were a mean 219 K from the published ones (42% of the absolute temperature; +162 K with its sign), or 120 K (23%; +40 K) if their carbon can become graphite, against 85 K for guessing their median. Many of the published ones are only upper bounds, and one is disputed. On the old cases, which are no test of the changes, it grew the metal in 19 of the 24 that did (RPBE in 4, and rev-vdW-DF2 in 2 if every adsorbate crowds every other), and wrongly in 3 of the 11 that didn't. It was off by 78 K (16%; +58 K) in 18 lowest reported temperatures of growth, against 47 K for guessing, and by 267 K (50%; +255 K) in 8 of decomposition, or 126 K (24%; +37 K) with graphite, against 86 K. Temperatures outside 50 to 650 °C count as those ends, and without graphite 9 of the 15 precursors didn't decompose below 650 °C. Most of the processes that grew the metal burn the ligands of Ru, Rh or Ir, and none confirms the model's growth from a chloride, or of a silicide or an aluminide. The model also missed our pass mark on published processes for Co, Cu, Ni, Pt, W and four nitrides, with no silicide or aluminide among them. They were listed beforehand, but the model was then changed after runs on closely related cycles, and a few weren't calculated. In rev-vdW-DF2 it grew the metal in 13 of 15 that did (7 if every adsorbate crowds every other, and 4 in RPBE), though two of those were only a Cu precursor's own decomposition. The count stayed at 13 until more of nitrogen's steps were added, which made it 14, but that came after these results had been seen, so the gain is no test. It grew the metal in just 2 of 12 more that had been set aside as poorer tests. It grew a conducting nitride in 2 of 10 that did, and only from 450 °C. Of 28 that gave an oxide, another nitride or nothing, it wrongly grew the conductor in 11 (4 with that crowding), and nothing in 14. With O₂ or O₃ as the only co-reactant, all 12 processes of Co, Cu, Ni and W really gave oxides, but it gave the metal in 7. It was off by a mean 122 K (23% of the absolute temperature; +89 K with its sign) in 11 lowest reported temperatures of growth, most of all on the nitrides, against 79 K for guessing their median. In 11 temperatures of decomposition, many only bounds and none on Cu or Ni, it was off by 264 K (51%; +264 K), or 135 K (26%; +84 K) with graphite, against 66 K. Those figures count as 650 °C the 2 that didn't grow below that, and the 7 that didn't decompose (1 with graphite)."], "members": [{"member": "Mo(110)", "note": "No temperature can be given in RPBE. The precursor's carbon has no sink in the model's main runs, so any that stays shuts the face, and limits the growth by assumption. A lack of deposition by the precursor alone, or a window's upper end, is therefore no sign that it's stable. In the other limit, if its carbon can also become graphite with no barrier, which may be too easy, the precursor alone first goes on depositing at 525 °C in rev-vdW-DF2. Only bare C atoms and chains become graphite, so any other fragments can jam the face, and delay that by over 100 K.", "rev-vdW-DF2": 798.0, "r²SCAN+rVV10": 848.0, "optB88-vdW": 798.0}, {"member": "Mo(111)", "note": "No temperature can be given in RPBE. Perhaps lower in optB88-vdW. With shared crowding, 323 K. The precursor's carbon has no sink in the model's main runs, so any that stays shuts the face, and limits the growth by assumption. A lack of deposition by the precursor alone, or a window's upper end, is therefore no sign that it's stable. In the other limit, if its carbon can also become graphite with no barrier, which may be too easy, the precursor alone first goes on depositing at 225 °C in rev-vdW-DF2. Only bare C atoms and chains become graphite, so any other fragments can jam the face, and delay that by over 100 K.", "rev-vdW-DF2": 498.0, "r²SCAN+rVV10": 523.0, "optB88-vdW": 323.0}, {"member": "Mo(321)", "note": "No temperature can be given in RPBE. With shared crowding, 323 K. In the model all sites are alike, and each fragment and top has the best place that was found, so on this face every site can act as the step's edge, and the terraces have no paths of their own. The precursor's carbon has no sink in the model's main runs, so any that stays shuts the face, and limits the growth by assumption. A lack of deposition by the precursor alone, or a window's upper end, is therefore no sign that it's stable. In the other limit, if its carbon can also become graphite with no barrier, which may be too easy, the precursor alone first goes on depositing at 300 °C in rev-vdW-DF2. Only bare C atoms and chains become graphite, so any other fragments can jam the face, and delay that by over 100 K. Near or below the simulated amounts of C*, DFT's layers rebuild the face or react, so their saturation is unsure, and a real face may go on reacting.", "rev-vdW-DF2": 573.0, "r²SCAN+rVV10": 573.0, "optB88-vdW": 573.0}, {"member": "Mo₃Si(110)", "note": "No temperature can be given in RPBE. With shared crowding, 423 K. Any metal from the precursor by itself grows at this compound face's rates, though it would soon cover the face, so such growth may be false. The precursor's carbon has no sink in the model's main runs, so any that stays shuts the face, and limits the growth by assumption. A lack of deposition by the precursor alone, or a window's upper end, is therefore no sign that it's stable. In the other limit, if its carbon can also become graphite with no barrier, which may be too easy, the precursor alone first goes on depositing at 100 °C in rev-vdW-DF2. Only bare C atoms and chains become graphite, so any other fragments can jam the face, and delay that by over 100 K.", "r²SCAN+rVV10": 448.0}, {"member": "Mo₅Si₃(110)", "note": "No temperature can be given in RPBE. Any metal from the precursor by itself grows at this compound face's rates, though it would soon cover the face, so such growth may be false. The precursor's carbon has no sink in the model's main runs, so any that stays shuts the face, and limits the growth by assumption. A lack of deposition by the precursor alone, or a window's upper end, is therefore no sign that it's stable. In the other limit, if its carbon can also become graphite with no barrier, which may be too easy, the precursor alone first goes on depositing at 200 °C in rev-vdW-DF2. Only bare C atoms and chains become graphite, so any other fragments can jam the face, and delay that by over 100 K.", "rev-vdW-DF2": 473.0, "r²SCAN+rVV10": 498.0, "optB88-vdW": 473.0}, {"member": "hexagonal MoSi₂(10-11)", "note": "No temperature can be given in RPBE. Perhaps lower in rev-vdW-DF2 and optB88-vdW. Any metal from the precursor by itself grows at this compound face's rates, though it would soon cover the face, so such growth may be false. The precursor's carbon has no sink in the model's main runs, so any that stays shuts the face, and limits the growth by assumption. A lack of deposition by the precursor alone, or a window's upper end, is therefore no sign that it's stable. In the other limit, if its carbon can also become graphite with no barrier, which may be too easy, the precursor alone first goes on depositing at 50 °C in rev-vdW-DF2. Only bare C atoms and chains become graphite, so any other fragments can jam the face, and delay that by over 100 K. Near or below the simulated amounts of N*, DFT's layers rebuild the face or react, so their saturation is unsure, and a real face may go on reacting.", "rev-vdW-DF2": 323.0, "optB88-vdW": 323.0}, {"member": "tetragonal MoSi₂(110)", "note": "No temperature can be given in RPBE. Any metal from the precursor by itself grows at this compound face's rates, though it would soon cover the face, so such growth may be false. The precursor's carbon has no sink in the model's main runs, so any that stays shuts the face, and limits the growth by assumption. A lack of deposition by the precursor alone, or a window's upper end, is therefore no sign that it's stable. In the other limit, if its carbon can also become graphite with no barrier, which may be too easy, the precursor alone first goes on depositing at 225 °C in rev-vdW-DF2. Only bare C atoms and chains become graphite, so any other fragments can jam the face, and delay that by over 100 K.", "rev-vdW-DF2": 498.0, "r²SCAN+rVV10": 523.0, "optB88-vdW": 473.0}, {"member": "tetragonal MoSi₂(112)", "note": "No temperature can be given in RPBE. Any metal from the precursor by itself grows at this compound face's rates, though it would soon cover the face, so such growth may be false. The precursor's carbon has no sink in the model's main runs, so any that stays shuts the face, and limits the growth by assumption. A lack of deposition by the precursor alone, or a window's upper end, is therefore no sign that it's stable. In the other limit, if its carbon can also become graphite with no barrier, which may be too easy, the precursor alone first goes on depositing at 175 °C in rev-vdW-DF2. Only bare C atoms and chains become graphite, so any other fragments can jam the face, and delay that by over 100 K.", "rev-vdW-DF2": 448.0, "r²SCAN+rVV10": 498.0, "optB88-vdW": 448.0}]}, {"quantity": "the width of the film's window of self-limited growth up to 400 °C, in K (25 for each temperature in it)", "methods_and_checks": ["Our own mean-field simulations of thermal ALD on one face of the film, every 25 °C from 50 to 650 °C, with rate constants from plane-wave DFT: rev-vdW-DF2's structures and vibrations, and each functional's single points. Doses are 10 Pa of the precursor for 2 s and 100 Pa of each co-reactant for 10 s. optB88-vdW is close kin to rev-vdW-DF2, and RPBE has no dispersion, which can give a molecule a false barrier to landing. The model has only the film's own surface and buries free carbon only where a quantity says so, so it can miss the decomposition that ends a real window. It assumes that by-products never return, so that an uphill cycle can run, that a dose of Si or B limits itself, and that just one layer of a compound film can react in a cycle, and mixes freely. It also assumes that H and a co-reactant's own species don't crowd the precursor's, though in DFT's layers they do. Many windows rest on that, so a note gives rev-vdW-DF2's value with shared crowding where it differs. Each cycle has its own list of steps, whose choice can change a carbon-bearing precursor's growth hundreds of times, and decide whether there is any. A full layer can jam, since a step's products need their whole size in it, which can give a false lack of growth. Growth can be very sensitive to those sizes: making one residue 7% smaller cut one cycle's a hundredfold, and giving fragments that differ only in H their own sizes, in place of one, moved some onsets by over 200 K, in several functionals alike. Growth counts as the film's where it's near its composition, the precursor doesn't go on depositing with its residues, and no one foreign solid stays favoured, with over one atom a nm² of its foreign elements on the face, through all the doses (in unlimited growth, the precursor's) of the last cycle, or of most of the last ones where they swing. One usually is after some dose, so a real film may be impure. Growth doesn't count as self-limited where a longer dose of the precursor, or of a co-reactant with Al or Zn, was found to raise the deposit steeply, to several layers. All four functionals put every checked deposition from a halide, a carbonyl or RuO4 too far uphill, by about half of its enthalpy's mean size, so a lack of growth, or etching, may be false even where they agree. This model missed our pass mark against published processes (70% of each outcome right, and temperatures within 50 K, better than guessing their median and 75% in order). So did an earlier version, whose cases guided its changes. It ran at its own doses, on flat faces, and is fitted to no case, but wasn't built blind to any. Growth counted, self-limited or not, at any temperature that the paper tried, unless one foreign solid stayed favoured. The figures are rev-vdW-DF2's. Its new cases are too few for a pass. Of 6 processes that grew the metal, it grew it in 3, but all of those are just old cases with one more dose. In 6 that grew an oxide or a nitride, it grew no metal, but nothing else either. For 7 precursors, its temperatures of decomposition were a mean 219 K from the published ones (42% of the absolute temperature; +162 K with its sign), or 120 K (23%; +40 K) if their carbon can become graphite, against 85 K for guessing their median. Many of the published ones are only upper bounds, and one is disputed. On the old cases, which are no test of the changes, it grew the metal in 19 of the 24 that did (RPBE in 4, and rev-vdW-DF2 in 2 if every adsorbate crowds every other), and wrongly in 3 of the 11 that didn't. It was off by 78 K (16%; +58 K) in 18 lowest reported temperatures of growth, against 47 K for guessing, and by 267 K (50%; +255 K) in 8 of decomposition, or 126 K (24%; +37 K) with graphite, against 86 K. Temperatures outside 50 to 650 °C count as those ends, and without graphite 9 of the 15 precursors didn't decompose below 650 °C. Most of the processes that grew the metal burn the ligands of Ru, Rh or Ir, and none confirms the model's growth from a chloride, or of a silicide or an aluminide. The model also missed our pass mark on published processes for Co, Cu, Ni, Pt, W and four nitrides, with no silicide or aluminide among them. They were listed beforehand, but the model was then changed after runs on closely related cycles, and a few weren't calculated. In rev-vdW-DF2 it grew the metal in 13 of 15 that did (7 if every adsorbate crowds every other, and 4 in RPBE), though two of those were only a Cu precursor's own decomposition. The count stayed at 13 until more of nitrogen's steps were added, which made it 14, but that came after these results had been seen, so the gain is no test. It grew the metal in just 2 of 12 more that had been set aside as poorer tests. It grew a conducting nitride in 2 of 10 that did, and only from 450 °C. Of 28 that gave an oxide, another nitride or nothing, it wrongly grew the conductor in 11 (4 with that crowding), and nothing in 14. With O₂ or O₃ as the only co-reactant, all 12 processes of Co, Cu, Ni and W really gave oxides, but it gave the metal in 7. It was off by a mean 122 K (23% of the absolute temperature; +89 K with its sign) in 11 lowest reported temperatures of growth, most of all on the nitrides, against 79 K for guessing their median. In 11 temperatures of decomposition, many only bounds and none on Cu or Ni, it was off by 264 K (51%; +264 K), or 135 K (26%; +84 K) with graphite, against 66 K. Those figures count as 650 °C the 2 that didn't grow below that, and the 7 that didn't decompose (1 with graphite)."], "members": [{"member": "Mo(110)", "note": "The precursor's carbon has no sink in the model's main runs, so any that stays shuts the face, and limits the growth by assumption. A lack of deposition by the precursor alone, or a window's upper end, is therefore no sign that it's stable. In the other limit, if its carbon can also become graphite with no barrier, which may be too easy, the precursor alone first goes on depositing at 525 °C in rev-vdW-DF2. Only bare C atoms and chains become graphite, so any other fragments can jam the face, and delay that by over 100 K.", "rev-vdW-DF2": 0.0, "r²SCAN+rVV10": 0.0, "optB88-vdW": 0.0, "RPBE": 0.0}, {"member": "Mo(111)", "note": "The precursor's carbon has no sink in the model's main runs, so any that stays shuts the face, and limits the growth by assumption. A lack of deposition by the precursor alone, or a window's upper end, is therefore no sign that it's stable. In the other limit, if its carbon can also become graphite with no barrier, which may be too easy, the precursor alone first goes on depositing at 225 °C in rev-vdW-DF2. Only bare C atoms and chains become graphite, so any other fragments can jam the face, and delay that by over 100 K.", "rev-vdW-DF2": 0.0, "r²SCAN+rVV10": 0.0, "optB88-vdW": 0.0, "RPBE": 0.0}, {"member": "Mo(321)", "note": "In the model all sites are alike, and each fragment and top has the best place that was found, so on this face every site can act as the step's edge, and the terraces have no paths of their own. The precursor's carbon has no sink in the model's main runs, so any that stays shuts the face, and limits the growth by assumption. A lack of deposition by the precursor alone, or a window's upper end, is therefore no sign that it's stable. In the other limit, if its carbon can also become graphite with no barrier, which may be too easy, the precursor alone first goes on depositing at 300 °C in rev-vdW-DF2. Only bare C atoms and chains become graphite, so any other fragments can jam the face, and delay that by over 100 K. Near or below the simulated amounts of C*, DFT's layers rebuild the face or react, so their saturation is unsure, and a real face may go on reacting.", "rev-vdW-DF2": 0.0, "r²SCAN+rVV10": 0.0, "optB88-vdW": 0.0, "RPBE": 0.0}, {"member": "Mo₃Si(110)", "note": "Any metal from the precursor by itself grows at this compound face's rates, though it would soon cover the face, so such growth may be false. The precursor's carbon has no sink in the model's main runs, so any that stays shuts the face, and limits the growth by assumption. A lack of deposition by the precursor alone, or a window's upper end, is therefore no sign that it's stable. In the other limit, if its carbon can also become graphite with no barrier, which may be too easy, the precursor alone first goes on depositing at 100 °C in rev-vdW-DF2. Only bare C atoms and chains become graphite, so any other fragments can jam the face, and delay that by over 100 K.", "rev-vdW-DF2": 0.0, "r²SCAN+rVV10": 0.0, "optB88-vdW": 0.0, "RPBE": 0.0}, {"member": "Mo₅Si₃(110)", "note": "Any metal from the precursor by itself grows at this compound face's rates, though it would soon cover the face, so such growth may be false. The precursor's carbon has no sink in the model's main runs, so any that stays shuts the face, and limits the growth by assumption. A lack of deposition by the precursor alone, or a window's upper end, is therefore no sign that it's stable. In the other limit, if its carbon can also become graphite with no barrier, which may be too easy, the precursor alone first goes on depositing at 200 °C in rev-vdW-DF2. Only bare C atoms and chains become graphite, so any other fragments can jam the face, and delay that by over 100 K.", "rev-vdW-DF2": 0.0, "r²SCAN+rVV10": 0.0, "optB88-vdW": 0.0, "RPBE": 0.0}, {"member": "hexagonal MoSi₂(10-11)", "note": "Any metal from the precursor by itself grows at this compound face's rates, though it would soon cover the face, so such growth may be false. The precursor's carbon has no sink in the model's main runs, so any that stays shuts the face, and limits the growth by assumption. A lack of deposition by the precursor alone, or a window's upper end, is therefore no sign that it's stable. In the other limit, if its carbon can also become graphite with no barrier, which may be too easy, the precursor alone first goes on depositing at 50 °C in rev-vdW-DF2. Only bare C atoms and chains become graphite, so any other fragments can jam the face, and delay that by over 100 K. Near or below the simulated amounts of N*, DFT's layers rebuild the face or react, so their saturation is unsure, and a real face may go on reacting.", "rev-vdW-DF2": 0.0, "r²SCAN+rVV10": 0.0, "optB88-vdW": 0.0, "RPBE": 0.0}, {"member": "tetragonal MoSi₂(110)", "note": "Any metal from the precursor by itself grows at this compound face's rates, though it would soon cover the face, so such growth may be false. The precursor's carbon has no sink in the model's main runs, so any that stays shuts the face, and limits the growth by assumption. A lack of deposition by the precursor alone, or a window's upper end, is therefore no sign that it's stable. In the other limit, if its carbon can also become graphite with no barrier, which may be too easy, the precursor alone first goes on depositing at 225 °C in rev-vdW-DF2. Only bare C atoms and chains become graphite, so any other fragments can jam the face, and delay that by over 100 K. Growth counts as self-limited at 375 °C in r²SCAN+rVV10, though it's unlimited at a lower temperature. Only thresholds tell the two apart, so it may still rise in step with the dose.", "rev-vdW-DF2": 0.0, "r²SCAN+rVV10": 0.0, "optB88-vdW": 0.0, "RPBE": 0.0}, {"member": "tetragonal MoSi₂(112)", "note": "With shared crowding, 0 K. Any metal from the precursor by itself grows at this compound face's rates, though it would soon cover the face, so such growth may be false. The precursor's carbon has no sink in the model's main runs, so any that stays shuts the face, and limits the growth by assumption. A lack of deposition by the precursor alone, or a window's upper end, is therefore no sign that it's stable. In the other limit, if its carbon can also become graphite with no barrier, which may be too easy, the precursor alone first goes on depositing at 175 °C in rev-vdW-DF2. Only bare C atoms and chains become graphite, so any other fragments can jam the face, and delay that by over 100 K. Near or below the simulated amounts of Si*, DFT's layers rebuild the face or react, so their saturation is unsure, and a real face may go on reacting.", "rev-vdW-DF2": 25.0, "r²SCAN+rVV10": 25.0, "optB88-vdW": 25.0, "RPBE": 0.0}], "agreement": {"margin": 25.0, "all methods but RPBE": {"on_each_member's_sign": {"agree": 0, "disagree": 0, "too_close_to_tell": 8}, "on_each_pair's_order": {"agree": 0, "disagree": 0, "too_close_to_tell": 28}}, "all methods": {"on_each_member's_sign": {"agree": 0, "disagree": 0, "too_close_to_tell": 8}, "on_each_pair's_order": {"agree": 0, "disagree": 0, "too_close_to_tell": 28}}, "r²SCAN+rVV10 against rev-vdW-DF2": {"on_each_member's_sign": {"agree": 0, "disagree": 0, "too_close_to_tell": 8}, "on_each_pair's_order": {"agree": 0, "disagree": 0, "too_close_to_tell": 28}, "mean_difference": 0.0, "mean_absolute_difference_as_percent_of_the_mean_size": null, "mean_absolute_difference_in_changes_between_members_as_percent_of_their_mean_size": null}, "optB88-vdW against rev-vdW-DF2": {"on_each_member's_sign": {"agree": 0, "disagree": 0, "too_close_to_tell": 8}, "on_each_pair's_order": {"agree": 0, "disagree": 0, "too_close_to_tell": 28}, "mean_difference": 0.0, "mean_absolute_difference_as_percent_of_the_mean_size": null, "mean_absolute_difference_in_changes_between_members_as_percent_of_their_mean_size": null}, "RPBE against rev-vdW-DF2": {"on_each_member's_sign": {"agree": 0, "disagree": 0, "too_close_to_tell": 8}, "on_each_pair's_order": {"agree": 0, "disagree": 0, "too_close_to_tell": 28}, "mean_difference": -3.12, "mean_absolute_difference_as_percent_of_the_mean_size": null, "mean_absolute_difference_in_changes_between_members_as_percent_of_their_mean_size": null}}}]}